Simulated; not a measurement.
{"formula": "Ti4Mn", "space_group": "I4/m", "property": "magnetic ground state among collinear orders", "method": {"name": "r²SCAN", "program": "dft", "known_error": "On metals of V to Ni other than oxides and halides in our tests, it told rightly whether a magnet has a net moment or is an antiferromagnet in 82 of 96, made strong magnets' net moments 14% too large on average, and gave moments to 13 of 22 that have no magnetic order. Its competing phases and elements may have used any of our builds. Put on one zero, their energies agreed within 0.13 meV per atom in nine of ten, but about one magnetic run in fifty ended in another state."}, "values": {"magnetic_order": "none", "kind_of_order_is_decided_in_this_method": true, "net_moment_μB_per_formula_unit": 0.0}, "structure": {"cell": {"a": 7.183, "c": 3.023}, "sites": [["Ti", "8h", 0.2287, 0.4137, 0], ["Mn", "2a", 0, 0, 0]], "relaxed_in": "r²SCAN", "starting_structure": "a guess, made by putting other elements into another crystal's structure, and relaxing or resizing it with learned potentials"}, "ground_state": {"method": "r²SCAN", "program": "dft", "energy_above_hull_meV_per_atom": 13}, "notes_on_the_results": {"notes": ["No lower state came from starting with parallel or opposed spins."]}}